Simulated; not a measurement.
{"material": "Pmmn Cu₃Al(100) on P4₂/mnm ZnSb₂O₆(101)", "family": "metals on semiconductors and insulators", "design": {"substrate": "ZnSb2O6", "film": "Cu3Al", "fit": 1}, "method": "One abrupt interface between two stoichiometric slabs in vacuum, at 0 K, with the film strained to the substrate. Indices are on the axes of each space group's standard setting. Each crystal was relaxed beforehand in r²SCAN+rVV10 in VASP. The learned potential PET-MAD ranked its faces and endings, and with D3 chose the arrangement, and but for magnetic metals and some other magnets set the film's thinning and inner displacements and each slab's far face, which DFT holds as they are. r²SCAN+rVV10 in our DFT code (PAW, 480 eV, dipole correction) relaxed up to 6 Å on each side of the interface, and the same atoms of each slab alone, for up to three pairs of endings. The values are those of the pair with the highest work of separation less the cost of its two cuts, which is the potential's less what the bare slabs gain in DFT. Band edges are those of the unstrained bulk crystals in HSE06, plus any spin–orbit shift from r²SCAN in VASP, lined up by the atoms' potentials in each slab's middle, and followed to the interface along any field there.", "check_against_measurements": {"summary": "The barriers were compared with published measurements on 249 pairs, whatever face was measured and with a pair's two barriers related by its measured gap, and were 0.45 eV off for electrons and 0.53 for holes (root mean square), with the largest misses on wide gaps. Their differences between two substrates under one metal beat predicting none, though for electrons only narrowly without the gaps of over 5 eV, but those between two metals on one substrate didn't: they were 0.44 eV off against 0.38, though 70% of those measured at 0.2 eV or more had the right sign. The works were compared with those of 62 pairs, mostly from liquid drops on ceramics or glass and then raised by 28% (the median by which the solid metals' calculated surface energies exceed their liquids' measured surface tensions), and were 0.76 J/m² too high on average, most of all on nitrides, SiC and diamond, and their differences were worse than predicting none (1.04 against 0.54 J/m²). The dipole is unchecked. Where two metals' barriers were calculated to differ by 0.65 eV or more, the measured difference was typically a third of that, so a ranking of metals is the calculation's, and may not hold in real contacts. The 25 electron barriers that were calculated at 0.6 eV or less, with 1.5 eV or more for holes, were 0.5 eV too low on average. About a fifth of the library was added after this comparison: most of its magnets, ordered alloys and semimetals, every crystal of over 24 atoms, and those with Pr, Nd or a noble gas. Eleven electron barriers with those metals, seven of them Cr's, were then 0.77 eV off, or 0.43 without Cr on BN, which was 2.2 eV too low. Three more were stopped unfinished.", "properties": {"electron barrier": {"bar": "missed, with an error in a change of substrate of 0.63 eV, against a bar of 0.40 and 1.31 for predicting no change", "least_change_taken_as_resolved": "0.65 eV"}, "hole barrier": {"bar": "missed, with an error in a change of substrate of 0.80 eV, against a bar of 0.40 and 1.71 for predicting no change", "least_change_taken_as_resolved": "0.8 eV"}}, "failed": {"a barrier's change between two metals on one substrate": "an error of 0.44 eV, against a bar of 0.40 and 0.38 for predicting no change", "work of separation": "an error in a change of 1.04 J/m², against a bar of 0.45 and 0.54 for predicting no change"}}, "known_limit": "Against measurements of liquid metals on crystals with a gap, this method's works of separation did worse than predicting no change. They are those of ideal, clean faces, and can be many times the measured ones, above all on diamond, SiC and nitrides.", "warnings": ["Nothing tests how far the two crystals would react in time, or whether this interface could be grown. Other faces, endings or oxygen contents can give very different values."], "caution": "Some of these results are doubtful; see the notes after them.", "substrate": {"formula": "ZnSb2O6", "space_group": "P4_2/mnm", "lattice_lengths_A": [4.668, 4.668, 9.299], "face": "(101)", "cells_in_the_ending": 1, "outer_planes_before_relaxing": "ZnO₂, Sb₂O₄ at 1.5 Å, Sb₂O₄ at 2.9 Å (the cut goes through a plane of Zn₂O₄, and leaves it partly filled, with ZnO₂)", "on_the_relaxed_bare_face": "each element's outermost atom lies at a depth of 0.0 Å for O, 0.4 Å for Zn and 1.6 Å for Sb", "hse06_gap_eV": 2.81, "r2scan_rvv10_gap_without_spin_orbit_coupling_eV": 1.65, "spin_orbit_coupling_included": true, "bare_ionisation_energy_eV": 9.01, "bare_electron_affinity_eV": 6.2}, "film": {"formula": "Cu3Al", "space_group": "Pmmn", "lattice_lengths_A": [4.175, 5.096, 4.498], "face": "(100)", "cells_in_the_ending": 1, "outer_planes_before_relaxing": "Cu₃Al, Cu₃Al at 2.1 Å", "on_the_relaxed_bare_face": "each element's outermost atom lies at a depth of 0.0 Å for Al and 0.1 Å for Cu", "note": "The lattice lengths are the unstrained crystal's, and the bare levels the strained film's.", "bare_work_function_eV": 4.88}, "fit": "2 cells of Cu₃Al(100) on 1 of ZnSb₂O₆(101), with [001] along [010], in 48.6 Å² and 138 atoms; the film is strained by +3.8% and +2.1% in the plane and −1.5% along its normal", "values": {"electron_barrier_eV": -0.26, "hole_barrier_eV": 3.07, "work_of_separation_J_per_m2": 2.05, "shortest_distance_across_A": 1.74, "interface_dipole_eV": -1.06}, "standard_errors": {"electron_barrier_eV": 0.26, "hole_barrier_eV": 0.26, "interface_dipole_eV": 0.26}, "definitions": {"electron_barrier_eV": "The substrate's conduction edge less the Fermi level.", "hole_barrier_eV": "The Fermi level less the substrate's valence edge.", "work_of_separation_J_per_m2": "The energy to part the interface into two relaxed slabs, with the film still strained.", "shortest_distance_across_A": "The shortest distance between an atom of the substrate and one of the film.", "interface_dipole_eV": "How far joining raises the film's levels against the substrate's, from where a common vacuum level puts them.", "standard_errors": "Rough allowances for tied endings, a field in a slab, charge in r²SCAN's bands or a semimetal's gap on the k-mesh. They aren't statistical, and leave out the method's own error."}, "search": ["the learned potential PET-MAD, with D3's dispersion, relaxed 32 placings, and has a work of separation of 2.35 J/m² for this one", "ZnSb₂O₆ ends, before relaxing and in one cell of its face, in ZnO₂, Sb₂O₄ at 1.5 Å, Sb₂O₄ at 2.9 Å (the cut goes through a plane of Zn₂O₄, and leaves it partly filled, with ZnO₂)", "Cu₃Al ends, before relaxing and in one cell of its face, in Cu₃Al, Cu₃Al at 2.1 Å"], "other_endings": [], "bonding": "shortest distance across 1.74 Å (Al–O, the film's atom first); contacts within 1.17 times their covalent radii and 0.7 Å of both atoms' shortest: Al–O 4.1 per nm² at 1.74–1.76 Å, Cu–O 10.3 per nm² at 2.12–2.22 Å, Cu–Sb 4.1 per nm² at 2.61–2.64 Å", "structure": {"cell_A": [[4.668, 0.0, 0.0], [0.0, 10.405, 0.0], [0.0, 0.0, 46.08]], "symbols": "O Zn O O O Sb Sb O O O O Sb Sb O O O O Zn Zn O O O O Sb Sb O O O O Sb Sb O O O O Zn Zn O O O O Sb Sb O O O O Sb Sb O O O O Zn Zn O O O O Sb Sb O O O O Sb Sb O O O O Zn Zn O O O O Sb Sb O O O O Sb Sb O O O Zn O Cu Cu Cu Al Cu Cu Cu Al Cu Cu Cu Al Cu Cu Cu Al Cu Cu Cu Al Cu Cu Cu Al Cu Cu Cu Al Cu Cu Cu Al Cu Cu Cu Al Cu Cu Cu Al Cu Cu Cu Al Cu Cu Cu Al", "substrate_atoms": 90, "positions_from_the_learned_potential_A": [[4.12, 0.26, 6.86], [0.16, 2.08, 7.26], [1.11, 3.72, 7.01], [3.28, 2.7, 8.42], [3.81, 7.93, 8.21], [4.59, 9.72, 8.43], [2.13, 4.41, 8.47], [1.39, 6.19, 8.47], [1.14, 0.91, 8.6], [3.37, 10.38, 9.79], [3.72, 5.13, 9.45], [4.66, 6.89, 9.68], [2.38, 1.68, 9.89], [1.4, 3.42, 9.99], [0.96, 8.68, 9.8], [3.75, 2.32, 11.14], [3.28, 7.45, 11.05], [4.65, 4.18, 11.22], [2.32, 9.29, 11.19], [0.92, 5.99, 11.24], [1.42, 0.76, 11.34], [3.21, 4.78, 12.47], [3.77, 9.97, 12.5], [0.0, 1.36, 12.58], [2.33, 6.56, 12.58], [1.4, 8.3, 12.75], [0.93, 3.1, 12.75], [3.26, 2.04, 13.81], [3.74, 7.24, 13.81], [0.0, 8.98, 13.98], [2.33, 3.78, 13.98], [1.45, 5.57, 14.07], [0.88, 0.36, 14.07], [3.74, 4.36, 15.26], [3.26, 9.56, 15.26], [0.0, 6.22, 15.37], [2.33, 1.01, 15.37], [0.93, 8.07, 15.48], [1.4, 2.87, 15.48], [3.22, 6.87, 16.66], [3.78, 1.66, 16.66], [0.0, 3.45, 16.75], [2.33, 8.66, 16.75], [1.4, 10.4, 16.92], [0.93, 5.2, 16.92], [3.26, 4.13, 17.98], [3.74, 9.33, 17.98], [0.0, 0.67, 18.15], [2.33, 5.87, 18.15], [1.45, 7.66, 18.24], [0.88, 2.46, 18.24], [3.74, 6.46, 19.43], [3.26, 1.25, 19.43], [0.0, 8.31, 19.54], [2.33, 3.11, 19.54], [0.93, 10.17, 19.65], [1.4, 4.96, 19.65], [3.22, 8.96, 20.83], [3.78, 3.76, 20.83], [0.0, 5.55, 20.92], [2.33, 0.35, 20.92], [1.4, 2.09, 21.09], [0.93, 7.29, 21.09], [3.26, 6.22, 22.16], [3.74, 1.02, 22.16], [0.01, 2.76, 22.31], [2.32, 7.98, 22.31], [1.45, 9.76, 22.43], [0.87, 4.57, 22.43], [3.79, 8.54, 23.51], [3.29, 3.33, 23.61], [4.59, 0.06, 23.71], [2.41, 5.14, 23.59], [0.91, 1.89, 23.86], [1.5, 7.05, 23.93], [3.12, 0.63, 25.1], [3.87, 5.85, 25.15], [0.03, 7.76, 25.06], [2.35, 2.45, 25.14], [1.5, 4.27, 25.21], [0.88, 9.5, 25.18], [3.21, 8.35, 26.21], [3.72, 3.09, 26.38], [0.15, 4.63, 26.62], [2.16, 10.08, 26.6], [1.48, 1.75, 26.77], [0.74, 7.08, 26.81], [2.94, 5.37, 27.84], [2.48, 6.55, 26.36], [4.03, 0.02, 27.88], [1.95, 6.25, 39.15], [4.28, 2.36, 39.14], [4.28, 4.94, 39.14], [1.96, 3.65, 39.22], [3.45, 3.65, 37.1], [1.12, 2.36, 37.12], [1.12, 4.94, 37.12], [3.46, 6.25, 37.13], [1.94, 6.25, 35.09], [4.28, 2.34, 35.08], [4.28, 4.95, 35.08], [1.93, 3.65, 35.08], [3.48, 3.65, 33.04], [1.12, 2.33, 33.02], [1.12, 4.93, 33.07], [3.46, 6.27, 33.04], [1.84, 6.22, 31.04], [4.36, 2.38, 30.94], [4.27, 4.96, 31.04], [1.96, 3.62, 30.99], [3.48, 3.61, 28.98], [1.22, 2.33, 28.76], [1.1, 4.87, 29.02], [3.42, 6.37, 29.2], [1.95, 1.05, 39.15], [4.28, 7.56, 39.14], [4.28, 10.14, 39.14], [1.96, 8.85, 39.22], [3.45, 8.85, 37.1], [1.12, 7.56, 37.12], [1.12, 10.15, 37.12], [3.46, 1.05, 37.13], [1.94, 1.05, 35.09], [4.28, 7.55, 35.08], [4.28, 10.16, 35.08], [1.93, 8.85, 35.08], [3.46, 8.87, 33.05], [1.12, 7.55, 33.05], [1.14, 10.15, 33.06], [3.45, 1.08, 33.02], [1.91, 1.0, 30.94], [4.31, 7.63, 31.04], [4.3, 10.2, 31.05], [1.94, 8.83, 30.98], [3.42, 8.83, 29.01], [1.01, 7.54, 28.9], [1.1, 10.05, 28.96], [3.45, 1.19, 29.02]], "relaxed_positions_A": [[4.12, 0.26, 6.86], [0.16, 2.08, 7.26], [1.11, 3.72, 7.01], [3.28, 2.7, 8.42], [3.81, 7.93, 8.21], [4.59, 9.72, 8.43], [2.13, 4.41, 8.47], [1.39, 6.19, 8.47], [1.14, 0.91, 8.6], [3.37, 10.38, 9.79], [3.72, 5.13, 9.45], [4.66, 6.89, 9.68], [2.38, 1.68, 9.89], [1.4, 3.42, 9.99], [0.96, 8.68, 9.8], [3.75, 2.32, 11.14], [3.28, 7.45, 11.05], [4.65, 4.18, 11.22], [2.32, 9.29, 11.19], [0.92, 5.99, 11.24], [1.42, 0.76, 11.34], [3.21, 4.78, 12.47], [3.77, 9.97, 12.5], [0.0, 1.36, 12.58], [2.33, 6.56, 12.58], [1.4, 8.3, 12.75], [0.93, 3.1, 12.75], [3.26, 2.04, 13.81], [3.74, 7.24, 13.81], [0.0, 8.98, 13.98], [2.33, 3.78, 13.98], [1.45, 5.57, 14.07], [0.88, 0.36, 14.07], [3.74, 4.36, 15.26], [3.26, 9.56, 15.26], [0.0, 6.22, 15.37], [2.33, 1.01, 15.37], [0.93, 8.07, 15.48], [1.4, 2.87, 15.48], [3.22, 6.87, 16.66], [3.78, 1.66, 16.66], [0.0, 3.45, 16.75], [2.33, 8.66, 16.75], [1.4, 10.4, 16.92], [0.93, 5.2, 16.92], [3.26, 4.13, 17.98], [3.74, 9.33, 17.98], [0.0, 0.67, 18.15], [2.33, 5.87, 18.15], [1.45, 7.66, 18.24], [0.88, 2.46, 18.24], [3.74, 6.46, 19.43], [3.26, 1.25, 19.43], [0.0, 8.31, 19.54], [2.33, 3.11, 19.54], [0.93, 10.17, 19.65], [1.4, 4.96, 19.65], [3.22, 8.96, 20.83], [3.78, 3.76, 20.83], [0.0, 5.55, 20.92], [2.33, 0.35, 20.92], [1.4, 2.09, 21.09], [0.93, 7.29, 21.09], [3.26, 6.22, 22.16], [3.74, 1.02, 22.16], [0.01, 2.76, 22.32], [2.32, 7.98, 22.32], [1.44, 9.76, 22.41], [0.88, 4.57, 22.41], [3.79, 8.55, 23.5], [3.27, 3.33, 23.58], [4.58, 0.07, 23.73], [2.42, 5.15, 23.62], [0.91, 1.89, 23.85], [1.47, 7.06, 23.9], [3.1, 0.64, 25.08], [3.85, 5.87, 25.14], [0.02, 7.76, 25.06], [2.35, 2.46, 25.14], [1.49, 4.26, 25.2], [0.87, 9.5, 25.18], [3.2, 8.36, 26.19], [3.74, 3.09, 26.33], [0.14, 4.65, 26.63], [2.17, 10.1, 26.62], [1.49, 1.73, 26.78], [0.72, 7.05, 26.8], [3.05, 5.38, 27.82], [2.48, 6.57, 26.41], [3.94, 0.07, 27.83], [1.93, 6.26, 39.21], [4.26, 2.36, 39.2], [4.26, 4.95, 39.2], [1.94, 3.66, 39.29], [3.44, 3.66, 37.16], [1.11, 2.37, 37.18], [1.11, 4.95, 37.18], [3.45, 6.26, 37.19], [1.92, 6.26, 35.15], [4.26, 2.35, 35.14], [4.26, 4.96, 35.14], [1.92, 3.66, 35.14], [3.48, 3.64, 33.09], [1.13, 2.33, 33.08], [1.11, 4.92, 33.12], [3.44, 6.26, 33.09], [1.83, 6.2, 31.08], [4.38, 2.37, 31.0], [4.26, 4.96, 31.1], [1.96, 3.6, 31.07], [3.47, 3.61, 29.07], [1.23, 2.31, 28.79], [1.09, 4.83, 29.08], [3.41, 6.35, 29.24], [1.93, 1.06, 39.21], [4.26, 7.57, 39.2], [4.26, 10.15, 39.2], [1.94, 8.86, 39.29], [3.44, 8.86, 37.16], [1.11, 7.57, 37.18], [1.11, 10.15, 37.18], [3.45, 1.06, 37.19], [1.92, 1.06, 35.15], [4.26, 7.56, 35.14], [4.26, 10.16, 35.14], [1.92, 8.86, 35.14], [3.47, 8.87, 33.1], [1.12, 7.55, 33.1], [1.12, 10.14, 33.11], [3.44, 1.07, 33.06], [1.9, 0.98, 30.98], [4.31, 7.62, 31.07], [4.28, 10.18, 31.08], [1.93, 8.83, 31.05], [3.42, 8.82, 29.05], [1.03, 7.52, 28.94], [1.07, 10.02, 28.98], [3.49, 1.17, 29.09]], "largest_force_eV_per_A": 0.018}, "notes_on_the_results": {"warnings": ["ZnSb₂O₆'s bare levels, and so the dipole, are those of its partly filled plane, and may be far from a real surface's. So may the line-up, where the crystals hardly bond.", "The Fermi level has reached r²SCAN's own conduction band, whose carriers hold it back, so the barriers are less sure. The edges are read just behind the relaxed atoms.", "A negative barrier's size isn't reliable, since the edges were corrected after the charge had settled, and the k-mesh misses the band's extremum. It means that there is little or no barrier, and that the other is about the gap.", "The joined cell has rearranged, moving an atom of O in ZnSb₂O₆ by 2.5 Å, and another search could end elsewhere.", "The crystals have begun to react or mix, and the values include that. These atoms have lost at least half of their shortest bonds to their own crystal, and are bonded to the other: 1 O of ZnSb₂O₆ (from Zn to Al)."]}, "run_times": ["structure search with the learned potential PET-MAD and D3 (138 atoms): 761 s on 16 vCPUs (AMD EPYC).", "r²SCAN+rVV10 potentials and edges of a bulk crystal in our DFT code (18 atoms): 7 s on 16 vCPUs (AMD EPYC).", "HSE06 band edges of a bulk crystal in our DFT code (18 atoms): 8 s on 16 vCPUs (AMD EPYC).", "r²SCAN+rVV10 relaxation of a slab in our DFT code, 3 runs (48 to 138 atoms): 64 to 266 s each on 16 vCPUs (AMD EPYC).", "r²SCAN+rVV10 single point of a slab in our DFT code, 3 runs (48 to 138 atoms): 112 to 460 s each on 16 vCPUs (AMD EPYC, Intel Xeon)."]}